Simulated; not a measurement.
{"series": "Adsorption of compounds of Mo on hydroxylated monoclinic HfO₂(001), with 7.6 bridging OH per nm², beyond DFT", "what_changes": "the ligands", "about": "These values are gathered from the members' own records, and the series may have further members that aren't given here. A pair of members is compared in the methods that have both. The methods disagree on it if two put it in opposite orders, each by more than any stated margin, and it's otherwise too close to tell if one is within that margin. Signs are counted likewise. A percentage is null where the mean size is within the margin. Agreement between methods doesn't show that they're right.", "quantities": [{"quantity": "adsorption energy, in eV", "methods_and_checks": ["Plane-wave PAW DFT, with one adsorbate in a periodic slab's cell. A learned potential proposed the poses, r²SCAN+rVV10 relaxed the best, and the other functionals took its lowest structure, which they relaxed again on metals and left as it was elsewhere, so another form may be lower in them. Each value is for the lowest structure found in which the adsorbate stays whole, counted from the clean slab and the free adsorbate, and is negative for binding. A member that reacted in every start, or in effect in its lowest structure, is missing. Reactions weren't searched for and no barrier was calculated, so a member with no remark on a lower product may be only metastable too. Members can also differ in their cell, as each one's coverage shows, and unlike surfaces in their slab's thickness and in how fully they're ended. The methods beyond DFT are single points on r²SCAN+rVV10's structures. The RPA takes the whole slab and PBEsol's orbitals, and rSE adds renormalised single excitations. A CCSD(T)-corrected value is RPA+rSE's on the slab, or failing that r²SCAN+rVV10's, plus CCSD(T)'s difference from it on a capped cluster."], "members": [{"member": "MoO2Cl2", "note": "0.9 per nm²; Mo bonded to the surface's O at 1.92 Å, hydrogen-bonded; in r²SCAN+rVV10 its class is unchecked against measurements; in RPA+rSE its class is unchecked against measurements", "RPA+rSE": -2.24, "RPA": -1.81, "r²SCAN+rVV10": -2.1, "rev-vdW-DF2": -1.67, "RPBE-D3": -1.43, "HSE06-D3": -2.22, "ωB97M-V": -2.11}, {"member": "MoF6", "note": "0.9 per nm²; Mo bonded to the surface's O at 1.88 Å, hydrogen-bonded; the search also met a lower product of a reaction, at -2.99 eV in r²SCAN+rVV10; in r²SCAN+rVV10 its class is unchecked against measurements; in RPA+rSE its class is unchecked against measurements", "RPA+rSE": -1.43, "RPA": -1.37, "r²SCAN+rVV10": -1.66, "rev-vdW-DF2": -1.13, "RPBE-D3": -0.74, "HSE06-D3": -1.53, "ωB97M-V": -1.63}, {"member": "Mo(CO)6", "note": "0.9 per nm²; O partly bonded to the surface's Hf at 3.04 Å, hydrogen-bonded; in r²SCAN+rVV10 its class is unchecked against measurements; in RPA+rSE its class is unchecked against measurements", "RPA+rSE": -0.71, "RPA": -0.54, "r²SCAN+rVV10": -0.74, "rev-vdW-DF2": -0.53, "RPBE-D3": -0.63, "HSE06-D3": -0.84, "ωB97M-V": -0.79}], "agreement": {"margin": 0.05, "all methods": {"on_each_member's_sign": {"agree": 3, "disagree": 0}, "on_each_pair's_order": {"agree": 3, "disagree": 0}}, "RPA against RPA+rSE": {"on_each_member's_sign": {"agree": 3, "disagree": 0}, "on_each_pair's_order": {"agree": 3, "disagree": 0}, "mean_difference": 0.22, "mean_absolute_difference_as_percent_of_the_mean_size": 15.1, "mean_absolute_difference_in_changes_between_members_as_percent_of_their_mean_size": 24.2}, "r²SCAN+rVV10 against RPA+rSE": {"on_each_member's_sign": {"agree": 3, "disagree": 0}, "on_each_pair's_order": {"agree": 3, "disagree": 0}, "mean_difference": -0.04, "mean_absolute_difference_as_percent_of_the_mean_size": 9.1, "mean_absolute_difference_in_changes_between_members_as_percent_of_their_mean_size": 24.2}, "rev-vdW-DF2 against RPA+rSE": {"on_each_member's_sign": {"agree": 3, "disagree": 0}, "on_each_pair's_order": {"agree": 3, "disagree": 0}, "mean_difference": 0.35, "mean_absolute_difference_as_percent_of_the_mean_size": 24.0, "mean_absolute_difference_in_changes_between_members_as_percent_of_their_mean_size": 25.5}, "RPBE-D3 against RPA+rSE": {"on_each_member's_sign": {"agree": 3, "disagree": 0}, "on_each_pair's_order": {"agree": 3, "disagree": 0}, "mean_difference": 0.527, "mean_absolute_difference_as_percent_of_the_mean_size": 36.1, "mean_absolute_difference_in_changes_between_members_as_percent_of_their_mean_size": 47.7}, "HSE06-D3 against RPA+rSE": {"on_each_member's_sign": {"agree": 3, "disagree": 0}, "on_each_pair's_order": {"agree": 3, "disagree": 0}, "mean_difference": -0.07, "mean_absolute_difference_as_percent_of_the_mean_size": 5.7, "mean_absolute_difference_in_changes_between_members_as_percent_of_their_mean_size": 9.8}, "ωB97M-V against RPA+rSE": {"on_each_member's_sign": {"agree": 3, "disagree": 0}, "on_each_pair's_order": {"agree": 3, "disagree": 0}, "mean_difference": -0.05, "mean_absolute_difference_as_percent_of_the_mean_size": 9.4, "mean_absolute_difference_in_changes_between_members_as_percent_of_their_mean_size": 21.6}}}]}